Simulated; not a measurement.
{"material": "I4₁/a SrMoO₄(001) on P4/nmm Ba₂OTe(001)", "family": "junctions of semiconductors and insulators", "design": {"substrate": "Ba2OTe", "film": "SrMoO4", "fit": 1}, "method": "One abrupt interface between two stoichiometric slabs in vacuum, at 0 K, with the film strained to the substrate. Indices are on the axes of each space group's standard setting. Each crystal was relaxed beforehand in r²SCAN+rVV10 in VASP. The learned potential PET-MAD ranked its faces and endings, and with D3 chose the arrangement, and but for magnetic metals and some other magnets set the film's thinning and inner displacements and each slab's far face, which DFT holds as they are. r²SCAN+rVV10 in our DFT code (PAW, 480 eV, dipole correction) relaxed up to 6 Å on each side of the interface, and the same atoms of each slab alone, for up to three pairs of endings. The values are those of the pair with the highest work of separation less the cost of its two cuts, which is the potential's less what the bare slabs gain in DFT. Band edges are those of the unstrained bulk crystals in HSE06, plus any spin–orbit shift from r²SCAN in VASP, lined up by the atoms' potentials in each slab's middle, and followed to the interface along any field there.", "check_against_measurements": {"summary": "The valence offsets were compared with published measurements on 103 pairs, whatever face was measured, and the conduction offsets on 40, many of them derived from measured gaps. They were 0.91 and 0.93 eV off (root mean square). Half of the valence offsets were within 0.38 eV, but 19 missed by over 1 eV, and the worst by 3.9 eV. Sorted afterwards, those with a face that is said to be made neutral by a partly filled plane, or with a warning of a field, did no better than predicting no change, and those with a gap of over 6 eV were about 1.2 eV off. The work and the dipole are unchecked. About a fifth of the library was added after this comparison: most of its magnets, ordered alloys and semimetals, every crystal of over 24 atoms, and those with Pr, Nd or a noble gas.", "properties": {"valence offset": {"bar": "missed, with a mean error in a change of 0.92 eV, against a bar of 0.35 and 1.76 for predicting no change", "least_change_taken_as_resolved": "0.95 eV"}, "conduction offset": {"bar": "missed, with a mean error in a change of 0.70 eV, against a bar of 0.35 and 1.42 for predicting no change", "least_change_taken_as_resolved": "0.95 eV"}}}, "known_limit": "Our DFT code often warns that a k-mesh, which is shifted off Γ, lacks the crystal's symmetry. For 107 bulk crystals with that warning, the HSE06 gaps were within 0.1 eV of VASP's. Its effect on the slabs is untested.", "warnings": ["Nothing tests how far the two crystals would react in time, or whether this interface could be grown. Other faces, endings or oxygen contents can give very different values."], "substrate": {"formula": "Ba2OTe", "space_group": "P4/nmm", "lattice_lengths_A": [5.042, 5.042, 9.982], "face": "(001)", "cells_in_the_ending": 1, "outer_planes_before_relaxing": "Ba, Te at 0.4 Å, O at 2.4 Å", "on_the_relaxed_bare_face": "each element's outermost atom lies at a depth of 0.0 Å for Ba, 0.3 Å for Te and 2.4 Å for O", "hse06_gap_eV": 2.42, "r2scan_rvv10_gap_without_spin_orbit_coupling_eV": 2.1, "spin_orbit_coupling_included": true, "bare_ionisation_energy_eV": 4.44, "bare_electron_affinity_eV": 2.02}, "film": {"formula": "SrMoO4", "space_group": "I4_1/a", "lattice_lengths_A": [5.392, 5.392, 11.893], "face": "(001)", "cells_in_the_ending": 1, "outer_planes_before_relaxing": "O₂, SrMo at 1.0 Å, O₂ at 2.0 Å, O₂ at 3.0 Å", "on_the_relaxed_bare_face": "each element's outermost atom lies at a depth of 0.0 Å for O, 1.0 Å for Mo and 1.0 Å for Sr", "note": "The lattice lengths are the unstrained crystal's, and the bare levels the strained film's.", "hse06_gap_eV": 5.18, "r2scan_rvv10_gap_without_spin_orbit_coupling_eV": 4.1, "spin_orbit_coupling_included": true, "bare_ionisation_energy_eV": 8.2, "bare_electron_affinity_eV": 3.01}, "fit": "4 cells of SrMoO₄(001) on 5 of Ba₂OTe(001), with [010] along [120], in 127.1 Å² and 248 atoms; the film is strained by +4.5% and +4.5% in the plane and −3.7% along its normal", "values": {"valence_offset_eV": -3.64, "conduction_offset_eV": -0.87, "work_of_separation_J_per_m2": 0.38, "shortest_distance_across_A": 2.86, "interface_dipole_eV": 0.12, "alignment": "staggered (type II), with the lower conduction edge in SrMoO₄ and the higher valence edge in Ba₂OTe"}, "standard_errors": {}, "definitions": {"valence_offset_eV": "The film's valence edge less the substrate's.", "conduction_offset_eV": "The film's conduction edge less the substrate's.", "work_of_separation_J_per_m2": "The energy to part the interface into two relaxed slabs, with the film still strained.", "shortest_distance_across_A": "The shortest distance between an atom of the substrate and one of the film.", "interface_dipole_eV": "How far joining raises the film's levels against the substrate's, from where a common vacuum level puts them."}, "search": ["the learned potential PET-MAD, with D3's dispersion, relaxed 32 placings, and has a work of separation of 0.44 J/m² for this one", "Ba₂OTe ends, before relaxing and in one cell of its face, in Ba, Te at 0.4 Å, O at 2.4 Å", "SrMoO₄ ends, before relaxing and in one cell of its face, in O₂, SrMo at 1.0 Å, O₂ at 2.0 Å, O₂ at 3.0 Å"], "other_endings": [], "bonding": "shortest distance across 2.86 Å (O–Ba, the film's atom first); contacts within 1.17 times their covalent radii and 0.7 Å of both atoms' shortest: O–Ba 6.3 per nm² at 2.86–3.12 Å, Sr–Te 1.6 per nm² at 3.69–3.72 Å", "structure": {"cell_A": [[5.042, 10.083, 0.0], [-10.083, 5.042, 0.0], [0.0, 0.0, 51.2]], "symbols": "Ba Te O Ba Ba O Te Ba Ba Te O Ba Ba O Te Ba Ba Te O Ba Ba O Te Ba Ba Te O Ba Ba O Te Ba Ba Te O Ba Ba O Te Ba Ba Te O Ba Ba O Te Ba Ba Te O Ba Ba O Te Ba Ba Te O Ba Ba O Te Ba Ba Te O Ba Ba O Te Ba Ba Te O Ba Ba O Te Ba O O Sr Mo O O O O Sr Mo O O O O Sr Mo O O O O Sr Mo O O O O Sr Mo O O O O Sr Mo O O O O Sr Mo O O O O Sr Mo O O O O Sr Mo O O O O Sr Mo O O O O Sr Mo O O O O Sr Mo O O O O Sr Mo O O O O Sr Mo O O O O Sr Mo O O O O Sr Mo O O O O Sr Mo O O O O Sr Mo O O O O Sr Mo O O O O Sr Mo O O O O Sr Mo O O O O Sr Mo O O O O Sr Mo O O O O Sr Mo O O O O Sr Mo O O O O Sr Mo O O O O Sr Mo O O O O Sr Mo O O", "substrate_atoms": 80, "positions_from_the_learned_potential_A": [[-5.04, 7.57, 6.51], [-2.52, 5.04, 6.83], [-5.04, 7.57, 8.89], [-5.05, 5.04, 9.8], [-2.53, 7.56, 9.79], [-2.52, 5.04, 10.67], [-5.04, 7.56, 12.76], [-2.52, 5.04, 13.11], [-5.04, 7.56, 16.42], [-2.52, 5.04, 16.78], [-5.04, 7.56, 18.86], [-5.0, 5.04, 19.75], [-2.53, 7.58, 19.85], [-2.54, 5.03, 20.66], [-5.08, 7.71, 22.7], [-2.52, 4.99, 23.17], [-5.04, 12.61, 6.51], [-2.52, 10.09, 6.83], [-5.04, 12.61, 8.89], [-5.05, 10.08, 9.8], [-2.53, 12.6, 9.79], [-2.52, 10.08, 10.67], [-5.04, 12.6, 12.76], [-2.52, 10.08, 13.11], [-5.04, 12.6, 16.42], [-2.52, 10.08, 16.78], [-5.04, 12.6, 18.86], [-5.05, 10.09, 19.81], [-2.54, 12.61, 19.75], [-2.5, 10.13, 20.68], [-5.01, 12.65, 22.6], [-2.56, 10.2, 23.15], [0.0, 2.52, 6.51], [-7.56, 5.04, 6.83], [0.0, 2.53, 8.89], [5.04, 10.08, 9.8], [-7.57, 7.56, 9.79], [-7.56, 5.04, 10.67], [-0.0, 2.52, 12.76], [-7.56, 5.04, 13.11], [-0.0, 2.52, 16.42], [-7.56, 5.04, 16.78], [-0.0, 2.52, 18.86], [5.04, 10.08, 19.79], [-7.57, 7.57, 19.74], [-7.49, 5.04, 20.59], [0.01, 2.39, 22.56], [-7.46, 5.09, 23.0], [0.0, 7.57, 6.51], [-7.56, 10.09, 6.83], [0.0, 7.57, 8.89], [-0.01, 5.04, 9.8], [2.51, 7.56, 9.79], [2.52, 5.04, 10.67], [-0.0, 7.56, 12.76], [2.52, 5.04, 13.11], [-0.0, 7.56, 16.42], [2.52, 5.04, 16.78], [-0.0, 7.56, 18.86], [-0.06, 5.03, 19.76], [2.52, 7.56, 19.75], [2.45, 5.06, 20.61], [-0.16, 7.51, 22.8], [2.39, 5.02, 23.02], [-5.04, 2.52, 6.51], [2.52, 10.09, 6.83], [-5.04, 2.53, 8.89], [-0.01, 10.08, 9.8], [-2.53, 2.52, 9.79], [2.52, 10.08, 10.67], [0.0, 12.6, 12.76], [2.52, 10.08, 13.11], [0.0, 12.6, 16.42], [2.52, 10.08, 16.78], [0.0, 12.6, 18.86], [-0.01, 10.08, 19.81], [-2.52, 2.49, 19.85], [2.48, 10.02, 20.69], [-4.89, 2.52, 22.86], [2.56, 9.92, 23.15], [1.51, 10.98, 44.69], [-6.54, 11.33, 44.69], [2.52, 8.63, 43.7], [-8.82, 4.85, 43.71], [4.74, 9.7, 42.82], [0.31, 7.57, 42.82], [1.51, 10.04, 41.86], [3.54, 7.23, 41.86], [-1.26, 1.07, 40.93], [-5.04, 12.41, 40.92], [-5.15, 13.89, 39.94], [0.12, 8.41, 39.94], [2.65, 7.14, 39.01], [2.41, 10.13, 39.01], [-8.82, 4.85, 38.05], [2.53, 8.63, 38.05], [1.03, 8.52, 37.08], [4.02, 8.76, 37.08], [2.76, 6.24, 36.15], [2.29, 11.04, 36.15], [-5.03, 12.42, 35.18], [-1.25, 1.07, 35.18], [1.15, 7.61, 34.22], [3.91, 9.66, 34.21], [1.39, 10.92, 33.29], [-6.42, 11.39, 33.29], [2.53, 8.63, 32.32], [-8.82, 4.85, 32.32], [4.82, 9.78, 31.35], [0.24, 7.5, 31.35], [1.48, 10.04, 30.42], [3.57, 7.24, 30.39], [-1.23, 1.17, 29.49], [-5.03, 12.42, 29.43], [-5.22, 13.93, 28.49], [0.21, 8.4, 28.47], [2.75, 7.14, 27.46], [2.38, 10.31, 27.69], [-1.14, 7.41, 26.65], [2.63, 8.79, 26.73], [1.26, 8.77, 25.65], [4.01, 9.16, 25.7], [-1.01, 5.94, 44.69], [-9.06, 6.28, 44.69], [0.0, 3.59, 43.7], [-6.3, 9.9, 43.71], [2.22, 4.66, 42.82], [-2.21, 2.53, 42.82], [-1.01, 4.99, 41.86], [1.01, 2.19, 41.86], [1.26, 6.11, 40.93], [-7.56, 7.37, 40.92], [-7.67, 8.85, 39.94], [-2.4, 3.37, 39.94], [0.13, 2.1, 39.01], [-0.11, 5.09, 39.01], [-6.29, 9.89, 38.05], [0.01, 3.59, 38.05], [-1.49, 3.47, 37.08], [1.5, 3.72, 37.08], [0.24, 1.19, 36.15], [-0.23, 5.99, 36.15], [-7.56, 7.37, 35.18], [1.27, 6.11, 35.18], [-1.37, 2.57, 34.22], [1.39, 4.62, 34.21], [-1.13, 5.88, 33.29], [-8.94, 6.35, 33.29], [0.01, 3.59, 32.32], [-6.29, 9.89, 32.32], [2.3, 4.74, 31.35], [-2.28, 2.46, 31.35], [-1.03, 4.94, 30.35], [1.02, 2.25, 30.37], [1.3, 6.14, 29.49], [-7.55, 7.38, 29.44], [-7.65, 8.88, 28.47], [-2.41, 3.36, 28.4], [0.19, 2.15, 27.28], [-0.06, 5.23, 27.54], [-3.92, 2.31, 26.65], [0.11, 3.77, 26.5], [-1.33, 3.8, 25.5], [1.6, 4.1, 25.58], [-3.54, 13.51, 44.69], [-1.5, 8.8, 44.69], [-2.52, 11.15, 43.7], [-3.78, 2.33, 43.71], [-0.3, 12.22, 42.82], [-4.73, 10.09, 42.82], [-3.53, 12.56, 41.86], [-1.51, 9.75, 41.86], [-6.3, 3.59, 40.93], [0.0, 9.89, 40.92], [-0.11, 11.37, 39.94], [-4.92, 10.94, 39.94], [-2.39, 9.66, 39.01], [-2.63, 12.65, 39.01], [-3.77, 2.33, 38.05], [-2.51, 11.16, 38.05], [-4.01, 11.04, 37.08], [-1.02, 11.28, 37.08], [-2.28, 8.76, 36.15], [-2.75, 13.56, 36.15], [0.01, 9.9, 35.18], [-6.3, 3.59, 35.18], [-3.89, 10.13, 34.22], [-1.13, 12.18, 34.21], [-3.65, 13.44, 33.29], [-1.37, 8.87, 33.29], [-2.51, 11.16, 32.32], [-3.77, 2.33, 32.32], [-0.23, 12.3, 31.35], [-4.8, 10.02, 31.35], [-3.56, 12.55, 30.4], [-1.46, 9.75, 30.42], [-6.31, 3.59, 29.5], [0.01, 9.9, 29.45], [-0.22, 11.39, 28.47], [-4.85, 10.91, 28.48], [-2.38, 9.49, 27.67], [-2.72, 12.68, 27.51], [-6.22, 9.83, 26.7], [-2.59, 11.03, 26.76], [-3.98, 10.74, 25.71], [-1.22, 11.07, 25.68], [-6.06, 8.46, 44.69], [-4.02, 3.76, 44.69], [-5.04, 6.11, 43.7], [-1.26, 7.37, 43.71], [-2.83, 7.18, 42.82], [-7.25, 5.05, 42.82], [-6.05, 7.51, 41.86], [-4.03, 4.71, 41.86], [-3.78, 8.64, 40.93], [-2.52, 4.85, 40.92], [-2.63, 6.33, 39.94], [-7.44, 5.89, 39.94], [-4.91, 4.62, 39.01], [-5.15, 7.61, 39.01], [-1.25, 7.37, 38.05], [-5.03, 6.11, 38.05], [-6.53, 6.0, 37.08], [-3.54, 6.24, 37.08], [-4.8, 3.71, 36.15], [-5.27, 8.51, 36.15], [-2.51, 4.85, 35.18], [-3.77, 8.63, 35.18], [-6.41, 5.09, 34.22], [-3.65, 7.14, 34.21], [-6.17, 8.4, 33.29], [-3.89, 3.83, 33.29], [-5.03, 6.11, 32.32], [-1.25, 7.37, 32.32], [-2.75, 7.26, 31.35], [-7.32, 4.98, 31.35], [-6.06, 7.47, 30.38], [-4.0, 4.77, 30.35], [-3.8, 8.55, 29.5], [-2.51, 4.86, 29.38], [-2.62, 6.35, 28.41], [-7.46, 5.88, 28.48], [-4.96, 4.49, 27.52], [-5.2, 7.58, 27.37], [-8.87, 4.84, 26.72], [-5.12, 5.99, 26.53], [-6.62, 5.72, 25.61], [-3.69, 6.02, 25.53]], "relaxed_positions_A": [[-5.04, 7.57, 6.51], [-2.52, 5.04, 6.83], [-5.04, 7.57, 8.89], [-5.05, 5.04, 9.8], [-2.53, 7.56, 9.79], [-2.52, 5.04, 10.67], [-5.04, 7.56, 12.76], [-2.52, 5.04, 13.11], [-5.04, 7.56, 16.42], [-2.52, 5.04, 16.78], [-5.04, 7.56, 18.86], [-4.98, 5.04, 19.7], [-2.53, 7.57, 19.83], [-2.52, 5.0, 20.67], [-5.08, 7.71, 22.7], [-2.52, 4.98, 23.14], [-5.04, 12.61, 6.51], [-2.52, 10.09, 6.83], [-5.04, 12.61, 8.89], [-5.05, 10.08, 9.8], [-2.53, 12.6, 9.79], [-2.52, 10.08, 10.67], [-5.04, 12.6, 12.76], [-2.52, 10.08, 13.11], [-5.04, 12.6, 16.42], [-2.52, 10.08, 16.78], [-5.04, 12.6, 18.86], [-5.04, 10.07, 19.79], [-2.53, 12.58, 19.71], [-2.48, 10.1, 20.68], [-5.02, 12.57, 22.67], [-2.54, 10.18, 23.12], [0.0, 2.52, 6.51], [-7.56, 5.04, 6.83], [0.0, 2.53, 8.89], [5.04, 10.08, 9.8], [-7.57, 7.56, 9.79], [-7.56, 5.04, 10.67], [0.0, 2.52, 12.76], [-7.56, 5.04, 13.11], [0.0, 2.52, 16.42], [-7.56, 5.04, 16.78], [0.0, 2.52, 18.86], [5.05, 10.07, 19.78], [-7.56, 7.54, 19.72], [-7.47, 4.99, 20.59], [0.04, 2.29, 22.68], [-7.41, 5.03, 22.96], [0.0, 7.57, 6.51], [-7.56, 10.09, 6.83], [0.0, 7.57, 8.89], [-0.01, 5.04, 9.8], [2.51, 7.56, 9.79], [2.52, 5.04, 10.67], [0.0, 7.56, 12.76], [2.52, 5.04, 13.11], [0.0, 7.56, 16.42], [2.52, 5.04, 16.78], [0.0, 7.56, 18.86], [-0.06, 5.02, 19.71], [2.53, 7.53, 19.7], [2.43, 5.03, 20.6], [-0.18, 7.48, 22.94], [2.38, 4.98, 22.97], [-5.04, 2.52, 6.51], [2.52, 10.09, 6.83], [-5.04, 2.53, 8.89], [-0.01, 10.08, 9.8], [-2.53, 2.52, 9.79], [2.52, 10.08, 10.67], [0.0, 12.6, 12.76], [2.52, 10.08, 13.11], [0.0, 12.6, 16.42], [2.52, 10.08, 16.78], [0.0, 12.6, 18.86], [0.0, 10.07, 19.76], [-2.51, 2.46, 19.83], [2.48, 9.99, 20.69], [-4.87, 2.48, 22.97], [2.56, 9.89, 23.12], [1.51, 11.02, 44.63], [-6.54, 11.37, 44.63], [2.52, 8.67, 43.64], [-8.82, 4.89, 43.66], [4.74, 9.74, 42.76], [0.31, 7.61, 42.77], [1.51, 10.08, 41.81], [3.54, 7.27, 41.81], [-1.26, 1.11, 40.87], [-5.04, 12.46, 40.86], [-5.15, 13.94, 39.89], [0.12, 8.46, 39.89], [2.65, 7.18, 38.96], [2.41, 10.17, 38.96], [-8.82, 4.89, 37.99], [2.53, 8.68, 37.99], [1.04, 8.56, 37.02], [4.02, 8.8, 37.02], [2.76, 6.28, 36.1], [2.29, 11.08, 36.09], [-5.03, 12.46, 35.13], [-1.25, 1.11, 35.13], [1.15, 7.65, 34.16], [3.91, 9.7, 34.16], [1.39, 10.96, 33.23], [-6.41, 11.43, 33.23], [2.53, 8.68, 32.26], [-8.82, 4.89, 32.26], [4.82, 9.82, 31.29], [0.24, 7.54, 31.29], [1.46, 10.09, 30.42], [3.58, 7.29, 30.36], [-1.21, 1.23, 29.39], [-5.03, 12.46, 29.37], [-5.2, 13.97, 28.43], [0.21, 8.44, 28.45], [2.75, 7.17, 27.47], [2.33, 10.34, 27.71], [-1.11, 7.47, 26.54], [2.58, 8.83, 26.75], [1.19, 8.79, 25.71], [3.94, 9.22, 25.7], [-1.01, 5.98, 44.63], [-9.06, 6.32, 44.63], [0.0, 3.63, 43.64], [-6.3, 9.94, 43.66], [2.22, 4.7, 42.76], [-2.21, 2.57, 42.77], [-1.01, 5.03, 41.81], [1.02, 2.23, 41.81], [1.27, 6.15, 40.87], [-7.56, 7.41, 40.86], [-7.67, 8.89, 39.89], [-2.4, 3.41, 39.89], [0.13, 2.14, 38.96], [-0.11, 5.13, 38.96], [-6.29, 9.94, 37.99], [0.01, 3.63, 37.99], [-1.49, 3.52, 37.02], [1.5, 3.76, 37.02], [0.24, 1.23, 36.1], [-0.23, 6.03, 36.09], [-7.55, 7.41, 35.13], [1.27, 6.15, 35.13], [-1.37, 2.61, 34.16], [1.39, 4.66, 34.16], [-1.13, 5.92, 33.23], [-8.94, 6.39, 33.23], [0.01, 3.63, 32.26], [-6.29, 9.94, 32.26], [2.3, 4.78, 31.29], [-2.28, 2.5, 31.29], [-1.03, 4.98, 30.34], [1.04, 2.29, 30.35], [1.31, 6.18, 29.39], [-7.55, 7.42, 29.39], [-7.64, 8.92, 28.43], [-2.41, 3.41, 28.38], [0.18, 2.19, 27.36], [-0.09, 5.28, 27.54], [-3.94, 2.34, 26.54], [0.09, 3.8, 26.52], [-1.35, 3.8, 25.53], [1.57, 4.12, 25.6], [-3.54, 13.55, 44.63], [-1.5, 8.85, 44.63], [-2.52, 11.19, 43.64], [-3.78, 2.37, 43.66], [-0.3, 12.26, 42.76], [-4.73, 10.14, 42.77], [-3.53, 12.6, 41.81], [-1.51, 9.79, 41.81], [-6.3, 3.63, 40.87], [0.0, 9.93, 40.86], [-0.11, 11.41, 39.89], [-4.92, 10.98, 39.89], [-2.39, 9.7, 38.96], [-2.63, 12.69, 38.96], [-3.77, 2.37, 37.99], [-2.51, 11.2, 37.99], [-4.01, 11.08, 37.02], [-1.02, 11.32, 37.02], [-2.28, 8.8, 36.1], [-2.75, 13.6, 36.09], [0.01, 9.94, 35.13], [-6.3, 3.63, 35.13], [-3.89, 10.17, 34.16], [-1.13, 12.22, 34.16], [-3.65, 13.48, 33.23], [-1.37, 8.91, 33.23], [-2.51, 11.2, 32.26], [-3.77, 2.37, 32.26], [-0.23, 12.34, 31.29], [-4.8, 10.06, 31.29], [-3.56, 12.59, 30.36], [-1.45, 9.79, 30.41], [-6.33, 3.62, 29.4], [0.01, 9.94, 29.42], [-0.21, 11.44, 28.45], [-4.86, 10.95, 28.43], [-2.34, 9.54, 27.69], [-2.74, 12.72, 27.49], [-6.21, 9.89, 26.58], [-2.57, 11.06, 26.75], [-3.93, 10.71, 25.7], [-1.18, 11.1, 25.7], [-6.06, 8.5, 44.63], [-4.02, 3.8, 44.63], [-5.04, 6.15, 43.64], [-1.26, 7.42, 43.66], [-2.83, 7.22, 42.76], [-7.25, 5.09, 42.77], [-6.05, 7.56, 41.81], [-4.03, 4.75, 41.81], [-3.78, 8.68, 40.87], [-2.52, 4.89, 40.86], [-2.63, 6.37, 39.89], [-7.44, 5.93, 39.89], [-4.91, 4.66, 38.96], [-5.15, 7.65, 38.96], [-1.25, 7.41, 37.99], [-5.03, 6.15, 37.99], [-6.53, 6.04, 37.02], [-3.54, 6.28, 37.02], [-4.8, 3.76, 36.1], [-5.27, 8.56, 36.09], [-2.51, 4.89, 35.13], [-3.77, 8.67, 35.13], [-6.41, 5.13, 34.16], [-3.65, 7.18, 34.16], [-6.17, 8.44, 33.23], [-3.89, 3.87, 33.23], [-5.03, 6.15, 32.26], [-1.25, 7.41, 32.26], [-2.75, 7.3, 31.29], [-7.32, 5.02, 31.29], [-6.07, 7.5, 30.36], [-4.0, 4.81, 30.34], [-3.81, 8.57, 29.4], [-2.51, 4.9, 29.35], [-2.62, 6.39, 28.39], [-7.47, 5.92, 28.43], [-4.94, 4.53, 27.52], [-5.21, 7.61, 27.4], [-8.9, 4.94, 26.58], [-5.11, 6.03, 26.53], [-6.59, 5.73, 25.61], [-3.67, 6.06, 25.54]], "largest_force_eV_per_A": 0.063}, "notes_on_the_results": {"warnings": ["In the slab of SrMoO₄, the elements' potentials have shifted from the bulk's by amounts that differ by 0.47 eV, and their mean places its edges."]}, "run_times": ["structure search with the learned potential PET-MAD and D3 (248 atoms): 429 s on 16 vCPUs (Intel Xeon).", "r²SCAN+rVV10 potentials and edges of a bulk crystal in our DFT code, 2 runs (8 to 12 atoms): 6 to 10 s each on 16 vCPUs (AMD EPYC, Intel Xeon).", "HSE06 band edges of a bulk crystal in our DFT code, 2 runs (8 to 12 atoms): 8 to 11 s each on 16 vCPUs (AMD EPYC).", "r²SCAN+rVV10 relaxation of a slab in our DFT code, 3 runs (80 to 248 atoms): 41 to 1,404 s each on 16 vCPUs (Intel Xeon).", "r²SCAN+rVV10 single point of a slab in our DFT code, 3 runs (80 to 248 atoms): 58 to 451 s each on 16 vCPUs (Intel Xeon)."]}